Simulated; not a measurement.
{"series": "Adsorption of HF on fluorinated SiO₂", "what_changes": "its form and face", "about": "These values are gathered from the members' own records, and the series may have further members that aren't given here. A pair of members is compared in the methods that have both. The methods disagree on it if two put it in opposite orders, each by more than any stated margin, and it's otherwise too close to tell if one is within that margin. Signs are counted likewise. A percentage is null where the mean size is within the margin. Agreement between methods doesn't show that they're right.", "quantities": [{"quantity": "adsorption energy, in eV", "methods_and_checks": ["Plane-wave PAW DFT, with one adsorbate in a periodic slab's cell. A learned potential proposed the poses, r²SCAN+rVV10 relaxed the best, and the other functionals took its lowest structure, which they relaxed again on metals and left as it was elsewhere, so another form may be lower in them. Each value is for the lowest structure found in which the adsorbate stays whole, counted from the clean slab and the free adsorbate, and is negative for binding. A member that reacted in every start, or in effect in its lowest structure, is missing. Reactions weren't searched for and no barrier was calculated, so a member with no remark on a lower product may be only metastable too. Members can also differ in their cell, as each one's coverage shows, and unlike surfaces in their slab's thickness and in how fully they're ended."], "members": [{"member": "α-quartz SiO₂(0001) with 9.7 F per nm²", "note": "0.7 per nm²; hydrogen-bonded; its class is unchecked against measurements", "r²SCAN+rVV10": -0.31, "rev-vdW-DF2": -0.22, "RPBE-D3": -0.18, "HSE06-D3": -0.23, "ωB97M-V": -0.27}, {"member": "α-cristobalite SiO₂(101) with 4.9 F per nm²", "note": "0.6 per nm²; hydrogen-bonded; its class is unchecked against measurements", "r²SCAN+rVV10": -0.27, "rev-vdW-DF2": -0.19, "RPBE-D3": -0.16, "HSE06-D3": -0.17, "ωB97M-V": -0.22}, {"member": "amorphous SiO₂ with 4.1 F per nm²", "note": "0.7 per nm²; hydrogen-bonded, reaching below the outermost atoms; counted from a metastable form of the clean slab; its class is unchecked against measurements", "r²SCAN+rVV10": -0.41, "rev-vdW-DF2": -0.33, "RPBE-D3": -0.26, "HSE06-D3": -0.31, "ωB97M-V": -0.36}], "agreement": {"margin": 0.05, "all methods": {"on_each_member's_sign": {"agree": 3, "disagree": 0}, "on_each_pair's_order": {"agree": 2, "disagree": 0, "too_close_to_tell": 1}}, "rev-vdW-DF2 against r²SCAN+rVV10": {"on_each_member's_sign": {"agree": 3, "disagree": 0}, "on_each_pair's_order": {"agree": 2, "disagree": 0, "too_close_to_tell": 1}, "mean_difference": 0.0833, "mean_absolute_difference_as_percent_of_the_mean_size": 25.3, "mean_absolute_difference_in_changes_between_members_as_percent_of_their_mean_size": 7.1}, "RPBE-D3 against r²SCAN+rVV10": {"on_each_member's_sign": {"agree": 3, "disagree": 0}, "on_each_pair's_order": {"agree": 2, "disagree": 0, "too_close_to_tell": 1}, "mean_difference": 0.13, "mean_absolute_difference_as_percent_of_the_mean_size": 39.4, "mean_absolute_difference_in_changes_between_members_as_percent_of_their_mean_size": 28.6}, "HSE06-D3 against r²SCAN+rVV10": {"on_each_member's_sign": {"agree": 3, "disagree": 0}, "on_each_pair's_order": {"agree": 2, "disagree": 0, "too_close_to_tell": 1}, "mean_difference": 0.0933, "mean_absolute_difference_as_percent_of_the_mean_size": 28.3, "mean_absolute_difference_in_changes_between_members_as_percent_of_their_mean_size": 14.3}, "ωB97M-V against r²SCAN+rVV10": {"on_each_member's_sign": {"agree": 3, "disagree": 0}, "on_each_pair's_order": {"agree": 2, "disagree": 0, "too_close_to_tell": 1}, "mean_difference": 0.0467, "mean_absolute_difference_as_percent_of_the_mean_size": 14.1, "mean_absolute_difference_in_changes_between_members_as_percent_of_their_mean_size": 7.1}}}]}